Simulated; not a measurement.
{"formula": "MgIr3Al2", "space_group": "Cmmm", "property": "orbital make-up of the electronic states", "method": {"name": "r²SCAN, with Löwdin's projections of the states", "program": "our DFT code", "known_error": "In our tests on 61 crystals, our DFT code and VASP agreed within 0.05 eV on a centre and 1 point on a share nine times in ten, but another choice of orbitals often changes a share by 10 to 60% of itself, and typically moves a centre by 0.1 eV, or by 0.3 for an early metal's d and 0.7 for a metal's p."}, "notes": ["Our DFT code projects the states on free atoms' orbitals, made orthogonal by Löwdin's method, and our own script averages over energy, so counts and shares are approximate.", "A shell's centre is the mean energy of the middle 80% of its filled states, over all its element's atoms, and its marks are the means around their 10% and 90% points. Its count includes its share of the bonds, so a formally empty shell has one too.", "Energies are from the Fermi level, and states are counted down to −12 eV, or −17 for Al 3p. A shell may have gaps between its marks, so its centre is a mean and needn't be a level. Weight in a distant band can pull a mark far out, and the centre too.", "Densities of states are of both spins, and are converged to about 5%, except beside narrow peaks and in dips. Those at the Fermi level are averaged over about 0.1 eV, so beside a steep edge they take in its tail.", "The rest of the states lies in shells that aren't named, such as most elements' outer s, or in no orbital, as between the atoms. Most metals' empty p shells aren't projected on, so their neighbours' counts and shares take in part of that weight.", "These states are calculated without spin–orbit coupling, which would split Ir 5d."], "values": {"filled_shells": {"Ir 5d": {"electrons_per_atom": 8.3, "centre_eV": -2.93, "lower_mark_eV": -5.4, "upper_mark_eV": -1.1}, "Al 3p": {"electrons_per_atom": 2.3, "centre_eV": -4.47, "lower_mark_eV": -8.0, "upper_mark_eV": -1.3}}, "states_at_the_fermi_level_per_eV_per_atom": 0.17, "mean_states_per_eV_per_atom_in_ranges_from_the_fermi_level": {"−1.5 to 0 eV": 0.6, "−0.3 to 0 eV": 0.19, "0 to 0.3 eV": 0.15, "0 to 1.5 eV": 0.17}, "shares_at_the_fermi_level_percent": {"Ir 5d": 57, "Al 3p": 21, "the rest": 22}, "states_at_the_fermi_level_per_eV_per_atom_of_its_element": {"Ir 5d": 0.19, "Al 3p": 0.1}}, "structure": {"cell": {"a": 4.278, "b": 12.787, "c": 3.01}, "sites": [["Mg", "2a", 0, 0, 0], ["Ir", "2c", 0.5, 0, 0.5], ["Ir", "4j", 0, 0.1719, 0.5], ["Al", "4i", 0, 0.3357, 0]], "relaxed_in": "r²SCAN", "starting_structure": "a guess, made by putting other elements into another crystal's structure, and relaxing or resizing it with learned potentials"}, "ground_state": {"method": "r²SCAN", "program": "our DFT code", "energy_above_hull_meV_per_atom": 0, "magnetic_order": "none"}, "notes_on_the_results": {"notes": ["Within 1.5 eV of the Fermi level the density of states, per eV and atom and averaged over about 0.1 eV, is highest (1.13) at the lower end of that range. Within 1.5 eV of the Fermi level it is lowest (0.099) at +0.85 eV.", "The remaining notes are on the crystal's structure and ground state.", "An estimate puts this formula's other structure higher. It rests on a stored DFT result in ABINIT's r²SCAN, shifted by a fit to the scale of our DFT code's r²SCAN. Only the shift depends on a structure that a learned potential relaxed."]}, "run_times": {"this_property": ["Our DFT code, r²SCAN single point with density of states (6 atoms, 972 k-points, 5,632-point k-mesh for the density of states): 16 s on 16 vCPUs (AMD EPYC)."]}}